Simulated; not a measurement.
{"formula": "V12AuSi3", "space_group": "Pmmm", "property": "magnetic ground state among collinear orders", "method": {"name": "r²SCAN", "program": "dft", "known_error": "On metals of V to Ni other than oxides and halides in our tests, it told rightly whether a magnet has a net moment or is an antiferromagnet in 82 of 96, made strong magnets' net moments 14% too large on average, and gave moments to 13 of 22 that have no magnetic order. Its competing phases and elements may have used any of our builds. Put on one zero, their energies agreed within 0.13 meV per atom in nine of ten, but about one magnetic run in fifty ended in another state."}, "notes": ["The moments are spins alone, and a site's is that within a sphere whose radius is about 0.4 of its atom's shortest bond.", "A label such as V1 counts that element's sites, in the structure's order.", "The values with spin–orbit coupling rest on a further run, with no atom moved and the spins started along c. All the others leave it out.", "Plain r²SCAN's moments in the antiferromagnetic metals that we tested were about right where the measured ones are large, but 1 to 2 μB too high where those are about 2 μB or less. Plain r²SCAN also gives moments, small or large, to many metals that have no magnetic order."], "caution": "Some of these results are doubtful; see the notes after them.", "structure": {"cell": {"a": 4.746, "b": 4.718, "c": 9.448}, "sites": [["V", "2m", 0, 0.2442, 0], ["V", "2n", 0, 0.2539, 0.5], ["V", "2s", 0.5, 0, 0.1269], ["V", "2s", 0.5, 0, 0.3705], ["V", "4x", 0.2466, 0.5, 0.2586], ["Au", "1f", 0.5, 0.5, 0], ["Si", "1h", 0.5, 0.5, 0.5], ["Si", "2q", 0, 0, 0.2534]], "relaxed_in": "r²SCAN", "starting_structure": "a guess, made by putting other elements into another crystal's structure, and relaxing or resizing it with learned potentials"}, "values": {"magnetic_order": "antiferromagnetic", "kind_of_order_is_decided_in_this_method": true, "net_moment_μB_per_formula_unit": 0.0, "site_moments_μB": {"V1": [0.82, -0.82], "V2": [0.16, -0.16], "V3": [0.62, -0.62], "V4": [0.29, -0.29], "V5": [0.12, -0.12]}, "with_spin_orbit": {"sizes_of_spin_moments_μB": {"V": {"from": 0.12, "to": 0.79}}}, "without_it_on_the_same_k_points": {"sizes_of_spin_moments_μB": {"V": {"from": 0.12, "to": 0.81}}}, "list_of_orders": [{"order": "spins opposed in none of the V1–V1 pairs at 2.30 Å, none at 2.42 Å, none of the V1–V3 pairs at 2.89 Å and all of the V3–V3 pairs at 7.05 Å (0.3 μB on V)", "energy_meV_per_magnetic_atom": -1.3}, {"order": "spins opposed in none of the V1–V1 pairs at 2.30 Å, none at 2.42 Å, all of the V1–V3 pairs at 2.89 Å and none of the V3–V3 pairs at 7.05 Å (0.3 μB on V)", "energy_meV_per_magnetic_atom": -0.5}, {"order": "the ground state's order (spins opposed in all of the V1–V1 pairs at 2.30 Å, all at 2.42 Å, half of the V1–V3 pairs at 2.89 Å and all of the V3–V3 pairs at 7.05 Å)", "energy_meV_per_magnetic_atom": -0.3}, {"order": "parallel spins (0.3 μB on V)", "energy_meV_per_magnetic_atom": 0}]}, "ground_state": {"method": "r²SCAN", "program": "dft", "energy_above_hull_meV_per_atom": 16}, "notes_on_the_results": {"notes": ["By their coarse meshes of k-points, the list's energies can be several meV off.", "Spins are opposed in all of the V1–V1 pairs at 2.30 Å and in all of the V3–V3 pairs at 2.40 Å. The spins form alternating (012) layers, 1.7 Å apart. DFT often gives a metal weak moments that the real one lacks, so this one's may not be real.", "This is the lowest state found from 14 collinear starts. The list's distances and energies, per magnetic atom, are from rougher runs with fewer k-points, on the structure relaxed from parallel spins. With the two compared states relaxed and with the full k-points, this state lies 5.7 meV per magnetic atom below parallel spins. The order that is lowest in the list ends 4.2 meV per magnetic atom above this one. The list leaves out further states, from +4.9 up. The atoms that count as magnetic here are 1/3 of the V.", "In its magnetic order, a distortion strains the crystal by up to 0.2% and shifts atoms by up to 0.05 Å, which is averaged out in the structure that is given."]}}